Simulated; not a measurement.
{"formula": "Gd2Sc2Si2C", "space_group": "I4/mmm", "property": "Bader charges", "method": {"name": "r²SCAN, with Bader's analysis of the density", "program": "our DFT code", "known_error": "In our tests on over 100 crystals, our DFT code's and VASP's mean charges of an element differed by 0.01 e in the median, and by about 0.3 e at most, in perchlorates, where our DFT code's match a calculation with all the electrons."}, "notes": ["A Bader charge is not an oxidation state: in a salt it's usually smaller, and in an alloy it also counts how the atoms share the space.", "Our own script averages the atoms' charges, and gives any maximum of the density on a bond between two like atoms of a non-metal or metalloid to those atoms.", "Electrons between the atoms, as in an electride, count as an atom's unless the density has a maximum there.", "The remaining notes are on the crystal's structure and ground state.", "r²SCAN can choose the wrong magnetic order in a metal."], "structure": {"cell": {"a": 4.395, "c": 15.164}, "sites": [["Gd", "4e", 0, 0, 0.1657], ["Sc", "4c", 0, 0.5, 0], ["Si", "4e", 0, 0, 0.3693], ["C", "2a", 0, 0, 0]], "relaxed_in": "r²SCAN", "starting_structure": "a guess, made by putting other elements into another crystal's structure, and relaxing or resizing it with learned potentials"}, "values": {"mean_charges_e": {"Gd": 1.57, "Sc": 1.6, "Si": -2.1, "C": -2.14}, "mean_basin_volumes_Å3": {"Gd": 19.6, "Sc": 10.6, "Si": 35.1, "C": 15.8}}, "ground_state": {"method": "r²SCAN", "program": "our DFT code", "energy_above_hull_meV_per_atom": 0, "magnetic_order": "antiferromagnetic"}, "run_times": {"this_property": ["Our DFT code, r²SCAN single point with Bader charges (14 atoms, 288 k-points, spin-polarised): 33 s on 16 vCPUs (Intel Xeon)."]}}